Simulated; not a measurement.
{"property": "segregation of a dopant, solute or vacancy to a planar fault", "host": "C", "host_structure": "diamond-cubic", "fault": "intrinsic stacking fault on (1 1 1)", "guest": "Sn on a site of C, neutral", "series": ["Guests on sites of C at the intrinsic stacking fault on (1 1 1) in diamond-cubic C"], "definition": "A segregation energy is that of the cell with the guest at a site, less that with it at the reference, 10.6 Å from the fault's middle. A negative one means that the fault binds the guest. The record is for this charge alone, which needn't be the stable one.", "method": "r²SCAN in VASP 6.6.1, with plane waves and PAW, in a fixed periodic cell of 264 sites, in which the faults lie 23 Å apart and the guest 8.7 Å from its images. The learned potential PET-MAD, which knows no charge, relaxed 24 starts, with the guest or its neighbours pushed off each site. r²SCAN relaxed every atom, from each ideal site, shaken and without symmetry. It took the PAW files C and Sn_d, and our own optimiser moved the atoms. Any Bader charges are critic2's, on VASP's grid, and any moments are within the PAW spheres. The plane waves had a cutoff of 500 eV, with Gaussian smearing of 0.01 eV, and energies are taken to zero width. The k-mesh was 3×3×1, shifted off Γ. Each final structure was run with and without spin, unless it had closed shells and a gap of over 0.4 eV, and the lower state kept. HSE06 and PBEsol repeated the main sites as single points on r²SCAN's structures, at 500 and 500 eV. The structures were scaled by 0.998 for PBEsol, which brings the pure host to that functional's own volume. HSE06 began from r²SCAN's spin, at the one k-point (¼, ¼, ¼) and with a coarser grid for the orbitals, and its energies add r²SCAN's change from those to its own mesh and grid. There is no spin–orbit coupling, and no vibration or temperature. Neighbours are listed out to 1.88 Å, or to 1.22 times the nearest one's distance if that is more. The clean fault's and the perfect crystal's values are from smaller cells, with their own meshes and cutoffs.", "known_errors": "No segregation energy has been checked against a measurement. Wider or longer cells moved ten guests' energies by 0.003 eV (3%) on average, and at most by 0.019. A search with about three times the starts, and harder shakes, changed one of 32 cases drawn at random by over 0.01 eV: an interstitial H, by 0.08. None of those guests had a lone pair. Any checks and tests that are quoted were made in another program, our DFT code, on like cells. On 33 cases in semiconductors, the two programs' segregation energies differed on average by 0.005 eV (2%) in r²SCAN and 0.004 (2%) in HSE06, and at most by 0.04 of 1.5 eV.", "segregation_energy_on_the_site_nearest_the_fault's_middle_eV": {"r2SCAN": -0.877, "HSE06": -0.833, "PBEsol": -0.823}, "agreement": "The methods agree on the sign. They span 0.054, or 6% of their mean size.", "sites": [{"height_ang": -0.26, "segregation_energy_eV": {"r2SCAN": -0.877, "HSE06": -0.833, "PBEsol": -0.823}, "r2SCAN": {"without_the_guest": {"stacking": "hexagonal", "neighbours_ang": "3 C at 1.545, 1 C at 1.564"}, "neighbours_ang": "1 C at 1.888, 3 C at 1.894", "move_off_the_site_ang": 0.02, "bader_charge_e": 1.7, "gap_on_a_mesh_that_misses_the_band_edges_eV": 4.26}}, {"height_ang": -1.82, "segregation_energy_eV": {"r2SCAN": -0.375, "HSE06": -0.359, "PBEsol": -0.362}, "r2SCAN": {"without_the_guest": {"stacking": "hexagonal", "neighbours_ang": "3 C at 1.543, 1 C at 1.564"}, "neighbours_ang": "4 C at 1.881", "move_off_the_site_ang": 0.01, "bader_charge_e": 1.7, "gap_on_a_mesh_that_misses_the_band_edges_eV": 4.3}}, {"height_ang": -2.34, "segregation_energy_eV": {"r2SCAN": -0.396}, "r2SCAN": {"without_the_guest": {"stacking": "cubic", "neighbours_ang": "4 C at 1.542"}, "neighbours_ang": "1 C at 1.885, 3 C at 1.891", "move_off_the_site_ang": 0.0, "bader_charge_e": 1.7, "gap_on_a_mesh_that_misses_the_band_edges_eV": 4.26}}, {"height_ang": -3.88, "segregation_energy_eV": {"r2SCAN": 0.117}, "r2SCAN": {"without_the_guest": {"stacking": "cubic", "neighbours_ang": "4 C at 1.541"}, "neighbours_ang": "4 C at 1.877", "move_off_the_site_ang": 0.01, "bader_charge_e": 1.7, "gap_on_a_mesh_that_misses_the_band_edges_eV": 4.33}}, {"height_ang": -10.05, "segregation_energy_eV": {"r2SCAN": 0.0}, "r2SCAN": {"without_the_guest": {"stacking": "cubic", "neighbours_ang": "4 C at 1.542"}, "neighbours_ang": "4 C at 1.880", "move_off_the_site_ang": 0.01, "bader_charge_e": 1.7, "gap_on_a_mesh_that_misses_the_band_edges_eV": 4.33}}, {"height_ang": 10.57, "role": "the reference", "stands_at_eV": 0.0, "r2SCAN": {"without_the_guest": {"stacking": "cubic", "neighbours_ang": "4 C at 1.542"}, "neighbours_ang": "4 C at 1.880", "move_off_the_site_ang": 0.01, "bader_charge_e": 1.7, "gap_on_a_mesh_that_misses_the_band_edges_eV": 4.33}}], "change_in_the_fault's_energy_for_each_percent_of_those_sites_mJ_per_m2": {"about": "It's an estimate for dilute guests spread at random, with no segregation. One part sums the energies on the 8 atomic planes of C nearest the fault, and is uncertain by about 1.2, from the reference alone. The other is from the fault's own stress, as each per cent changes the lattice by +1.008%, taken as alike along all axes.", "r2SCAN": -30.9, "its_parts": {"from_the_sites": -89.3, "from_the_lattice": 58.4}}, "relaxation_volume_at_the_reference_from_the_cell's_pressure_r2SCAN_ang3": 17.1, "clean_fault_r2SCAN": {"energy_mJ_per_m2": 287, "expansion_along_the_normal_ang": 0.058, "volume_for_each_site_ang3": 5.66}, "perfect_crystal_r2SCAN": {"space_group": "Fd-3m (227)", "unstrained_cell_to_which_the_indices_refer": {"a_ang": 3.561, "b_ang": 3.561, "c_ang": 3.561, "alpha": 90.0, "beta": 90.0, "gamma": 90.0}, "bulk_modulus_at_fixed_shape_and_sites_GPa": 452, "unstrained_gap_on_its_own_denser_mesh_eV": 4.36}, "structures_r2SCAN": {"about": "The atoms are those nearest the guest, in Å from it, with z along the fault's normal.", "cell_ang": [[7.554, -4.361, 0.0], [0.0, 8.722, 0.0], [0.0, 0.0, 22.672]], "at_a_height_of_-0.26_ang": ["Sn 0.000 0.000 0.000", "C 0.000 0.000 -1.888", "C 1.534 0.886 0.669", "C 0.000 -1.772 0.669", "C -1.534 0.886 0.669", "C 1.272 -2.261 0.042", "C 1.322 2.233 0.042", "C 2.594 0.029 0.042", "C -1.273 -2.261 0.042", "C -2.594 0.029 0.042", "C -1.322 2.233 0.042", "C 1.283 0.741 -2.156", "C 0.000 -1.481 -2.155", "C -1.283 0.741 -2.156", "C -0.001 0.000 2.639", "C 1.317 0.761 2.166", "C 0.000 -1.521 2.166", "C -1.318 0.761 2.166"], "at_the_reference": ["Sn 0.000 0.000 0.000", "C 1.529 0.883 -0.645", "C 0.000 -1.766 -0.645", "C -1.529 0.883 -0.644", "C 0.000 0.000 1.882", "C 1.318 2.233 -0.028", "C 2.593 0.025 -0.028", "C 1.274 -2.258 -0.028", "C -1.275 -2.258 -0.028", "C -2.593 0.025 -0.028", "C -1.319 2.233 -0.028", "C -1.281 -0.739 2.142", "C 1.281 -0.739 2.142", "C -0.001 1.480 2.142", "C 1.317 0.761 -2.129", "C 0.000 -1.521 -2.129", "C -1.318 0.761 -2.129"]}, "run_times": ["r²SCAN relaxation of the perfect crystal, in VASP (2 atoms): 87 s on 16 vCPUs (AMD EPYC).", "r²SCAN relaxation of a fault, with single points of it and of the perfect crystal, in VASP (22 atoms): 213 s on 32 vCPUs (AMD EPYC).", "a search of a guest's sites and forms on the learned potential PET-MAD (264 atoms): 404 s on 16 vCPUs (AMD EPYC).", "r²SCAN runs of the wide cell without a guest, in VASP, 2 runs (264 atoms): 918 to 15,160 s each on 32 vCPUs (AMD EPYC).", "r²SCAN relaxation and single point of a guest at one site, in VASP, 6 runs (264 atoms): 8,384 to 10,005 s each on 32 vCPUs (AMD EPYC, Intel Xeon).", "HSE06 single points on r²SCAN's structures, in VASP, 3 runs (264 atoms): 1,444 to 1,897 s each on 32 vCPUs (AMD EPYC, Intel Xeon).", "PBEsol search for the perfect crystal's volume, in VASP (2 atoms): 15 s on 16 vCPUs (AMD EPYC).", "PBEsol single points on r²SCAN's structures, in VASP, 3 runs (264 atoms): 361 to 562 s each on 32 vCPUs (AMD EPYC, Intel Xeon)."]}